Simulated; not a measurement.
{"step": "N2* → 2 N*", "face": "C54-TiSi₂(131)", "method": "r²SCAN+rVV10 single points in two plane-wave PAW programs, our DFT code and VASP 6.6.1 (at 600 eV, mostly on its GW or hard potentials, with real-space projectors and from a rough start in RPBE), on a saddle and the minima on its two sides, as rev-vdW-DF2 made them from a learned potential's path. They share the slab of 72 atoms, the k-mesh and the smearing. Both values are without spin, so that they can be compared. rev-vdW-DF2 found no moment at the saddle, though r²SCAN may have a lower, magnetic state. The minima needn't be the lowest states of the reactants and products, and a star marks what is adsorbed. This tests the programs, and says nothing of the functional's own error.", "bonded": {"before": "N to 1 Si and 1 Ti; N to 2 Si and 1 Ti", "top": "N to 2 Si and 1 Ti (×2)", "after": "N to 2 Si and 1 Ti (×2)"}, "top_above_the_minimum_before_it_eV": {"our DFT code": 0.473, "VASP": 0.469, "difference": "0.004 eV, 0.8% of their mean size"}, "top_above_the_minimum_after_it_eV": {"our DFT code": 1.741, "VASP": 1.745, "difference": "0.004 eV, 0.2% of their mean size"}, "run_times": ["r²SCAN+rVV10 single point on a slab in our DFT code, with a search for lower electronic states, 3 runs (74 atoms): 148 to 269 s each on 16 vCPUs (Intel Xeon)."]}